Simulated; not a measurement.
{"property": "segregation of a dopant, solute or vacancy to a planar fault", "host": "ZnSe", "host_structure": "zinc-blende", "fault": "intrinsic stacking fault on (1 1 1)", "guest": "S on a site of Se, neutral", "series": ["Guests on sites of Se at the intrinsic stacking fault on (1 1 1) in zinc-blende ZnSe"], "definition": "A segregation energy is that of the cell with the guest at a site, less that with it at the reference, 12.7 Å from the fault's middle. A negative one means that the fault binds the guest. The record is for this charge alone, which needn't be the stable one.", "method": "r²SCAN, with plane waves and PAW, in a fixed periodic cell of 192 sites, in which the faults lie 26 Å apart and the guest 13.9 Å from its images. The learned potential PET-MAD, which knows no charge, relaxed 20 starts, with the guest or its neighbours pushed off each site. r²SCAN relaxed every atom, from each ideal site, shaken and without symmetry. The plane waves faded out smoothly about a cutoff of 450 eV, with Gaussian smearing of 0.01 eV, and energies are taken to zero width. The k-mesh was 2×2×1, shifted off Γ. The DFT code's search for lower electronic states ran on each final structure, and included magnetic ones. HSE06 and PBEsol repeated the main sites as single points on r²SCAN's structures, at 300 and 300 eV. The structures were scaled by 0.994 for PBEsol, which brings the pure host to that functional's own volume. There is no spin–orbit coupling, and no vibration or temperature. Neighbours are listed out to 2.99 Å, or to 1.22 times the nearest one's distance if that is more.", "known_errors": "No segregation energy has been checked against a measurement. Wider or longer cells moved ten guests' energies by 0.003 eV (3%) on average, and at most by 0.019. A search with about three times the starts, and harder shakes, changed one of 32 cases drawn at random by over 0.01 eV: an interstitial H, by 0.08. None of those guests had a lone pair.", "segregation_energy_on_the_site_nearest_the_fault's_middle_eV": {"r2SCAN": 0.003, "HSE06": 0.001, "PBEsol": 0.003}, "agreement": "Every method is within 0.01 of zero.", "lowest_site_near_the_fault": {"height_ang": -3.69, "segregation_energy_eV": {"r2SCAN": 0.001, "HSE06": 0.001, "PBEsol": 0.001}}, "sites": [{"height_ang": -0.41, "segregation_energy_eV": {"r2SCAN": 0.003, "HSE06": 0.001, "PBEsol": 0.003}, "r2SCAN": {"without_the_guest": {"stacking": "hexagonal", "neighbours_ang": "4 Zn at 2.457", "bader_charge_e": -0.84}, "neighbours_ang": "4 Zn at 2.365", "move_off_the_site_ang": 0.0, "bader_charge_e": -0.97, "gap_on_a_mesh_that_misses_the_band_edges_eV": 2.63}}, {"height_ang": 2.87, "segregation_energy_eV": {"r2SCAN": 0.002, "HSE06": 0.0, "PBEsol": 0.002}, "r2SCAN": {"without_the_guest": {"stacking": "hexagonal", "neighbours_ang": "4 Zn at 2.455", "bader_charge_e": -0.84}, "neighbours_ang": "4 Zn at 2.364", "move_off_the_site_ang": 0.0, "bader_charge_e": -0.97, "gap_on_a_mesh_that_misses_the_band_edges_eV": 2.63}}, {"height_ang": -3.69, "segregation_energy_eV": {"r2SCAN": 0.001, "HSE06": 0.001, "PBEsol": 0.001}, "r2SCAN": {"without_the_guest": {"stacking": "cubic", "neighbours_ang": "4 Zn at 2.455", "bader_charge_e": -0.84}, "neighbours_ang": "4 Zn at 2.363", "move_off_the_site_ang": 0.0, "bader_charge_e": -0.96, "gap_on_a_mesh_that_misses_the_band_edges_eV": 2.63}}, {"height_ang": -10.24, "segregation_energy_eV": {"r2SCAN": 0.0}, "r2SCAN": {"without_the_guest": {"stacking": "cubic", "neighbours_ang": "4 Zn at 2.454", "bader_charge_e": -0.84}, "neighbours_ang": "4 Zn at 2.362", "move_off_the_site_ang": 0.0, "bader_charge_e": -0.96, "gap_on_a_mesh_that_misses_the_band_edges_eV": 2.62}}, {"height_ang": 12.69, "role": "the reference", "stands_at_eV": 0.0, "r2SCAN": {"without_the_guest": {"stacking": "cubic", "neighbours_ang": "4 Zn at 2.454", "bader_charge_e": -0.84}, "neighbours_ang": "4 Zn at 2.362", "move_off_the_site_ang": 0.0, "bader_charge_e": -0.96, "gap_on_a_mesh_that_misses_the_band_edges_eV": 2.62}}], "change_in_the_fault's_energy_for_each_percent_of_those_sites_mJ_per_m2": {"about": "It's an estimate for dilute guests spread at random, with no segregation. One part sums the energies on the 3 atomic planes of Se nearest the fault, and is uncertain by about 0.2, from the reference alone. The other is from the fault's own stress, as each per cent changes the lattice by −0.049%, taken as alike along all axes.", "r2SCAN": -0.1, "its_parts": {"from_the_sites": 0.1, "from_the_lattice": -0.1}}, "relaxation_volume_at_the_reference_from_the_cell's_pressure_r2SCAN_ang3": -6.8, "clean_fault_r2SCAN": {"energy_mJ_per_m2": 18.9, "expansion_along_the_normal_ang": 0.024, "volume_for_each_site_ang3": 22.77}, "perfect_crystal_r2SCAN": {"space_group": "F-43m (216)", "unstrained_cell_to_which_the_indices_refer": {"a_ang": 5.667, "b_ang": 5.667, "c_ang": 5.667, "alpha": 90.0, "beta": 90.0, "gamma": 90.0}, "bulk_modulus_at_fixed_shape_and_sites_GPa": 65, "unstrained_gap_eV": 1.88}, "structures_r2SCAN": {"about": "The atoms are those nearest the guest, in Å from it, with z along the fault's normal.", "cell_ang": [[12.021, -6.94, 0.0], [0.0, 13.88, 0.0], [0.0, 0.0, 26.197]], "at_a_height_of_-0.41_ang": ["S 0.000 0.000 0.000", "Zn 1.929 1.114 0.791", "Zn 0.000 -2.228 0.790", "Zn -1.930 1.114 0.791", "Zn 0.000 0.000 -2.367", "Se 3.981 0.000 -0.002", "Se 1.991 3.449 -0.002", "Se -1.991 -3.448 -0.002", "Se 1.991 -3.448 -0.002", "Se -3.982 0.000 -0.002", "Se -1.991 3.449 -0.002", "Se 0.000 -2.299 3.257", "Se 1.991 1.149 3.257", "Se -1.991 1.150 3.257", "Se 1.989 1.148 -3.261", "Se 0.000 -2.296 -3.261", "Se -1.989 1.149 -3.261", "Zn 0.000 0.000 4.110"], "at_the_reference": ["S 0.000 0.000 0.000", "Zn 0.000 0.000 -2.361", "Zn -1.929 -1.114 0.785", "Zn 0.000 2.228 0.785", "Zn 1.930 -1.114 0.785", "Se 0.000 2.298 3.246", "Se -1.990 -1.150 3.246", "Se 1.991 -1.150 3.246", "Se 1.989 1.148 -3.249", "Se 0.000 -2.297 -3.250", "Se -1.989 1.148 -3.249", "Se 1.991 3.449 0.001", "Se 3.982 -0.001 0.001", "Se -1.991 -3.448 0.001", "Se 1.992 -3.448 0.001", "Se -3.982 -0.001 0.001", "Se -1.990 3.449 0.001"]}, "run_times": ["r²SCAN relaxation of the perfect crystal, in the DFT code (2 atoms): 9 s on 8 vCPUs (AMD EPYC).", "r²SCAN relaxation of a fault, with single points of it and of the perfect crystal, in the DFT code (16 atoms): 96 s on 16 vCPUs (AMD EPYC).", "a search of a guest's sites and forms on the learned potential PET-MAD (192 atoms): 104 s on 16 vCPUs (AMD EPYC).", "r²SCAN runs of the wide cell without a guest, in the DFT code, 2 runs (192 atoms): 73 to 373 s each on 16 vCPUs (AMD EPYC, Intel Xeon).", "r²SCAN relaxation and single point of a guest at one site, in the DFT code, 5 runs (192 atoms): 757 to 3,546 s each on 16 vCPUs (AMD EPYC, Intel Xeon).", "HSE06 single points on r²SCAN's structures, in the DFT code (192 atoms): 99 s on one H100.", "PBEsol search for the perfect crystal's volume, in the DFT code (2 atoms): 4 s on 8 vCPUs (AMD EPYC).", "PBEsol single points on r²SCAN's structures, in the DFT code, 4 runs (192 atoms): 193 to 423 s each on 16 vCPUs (AMD EPYC, AMD EPYC 9755, Intel Xeon, Intel Xeon Platinum 8488C)."]}